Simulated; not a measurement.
{"material": "I4/m Nb₅Te₄(100) on C2/m As₂Te₃(001)", "family": "metals on semiconductors and insulators", "design": {"substrate": "As2Te3", "film": "Nb5Te4", "fit": 1}, "method": "One abrupt interface between two stoichiometric slabs in vacuum, at 0 K, with the film strained to the substrate. Indices are on the axes of each space group's standard setting. Each crystal was relaxed beforehand in r²SCAN+rVV10 in VASP. The learned potential PET-MAD ranked its faces and endings, and with D3 chose the arrangement, and but for magnetic metals and some other magnets set the film's thinning and inner displacements and each slab's far face, which DFT holds as they are. r²SCAN+rVV10 in our DFT code (PAW, 480 eV, dipole correction) relaxed up to 6 Å on each side of the interface, and the same atoms of each slab alone, for up to three pairs of endings. The values are those of the pair with the highest work of separation less the cost of its two cuts, which is the potential's less what the bare slabs gain in DFT. Band edges are those of the unstrained bulk crystals in HSE06, plus any spin–orbit shift from r²SCAN in VASP, lined up by the atoms' potentials in each slab's middle, and followed to the interface along any field there.", "check_against_measurements": {"summary": "The barriers were compared with published measurements on 249 pairs, whatever face was measured and with a pair's two barriers related by its measured gap, and were 0.45 eV off for electrons and 0.53 for holes (root mean square), with the largest misses on wide gaps. Their differences between two substrates under one metal beat predicting none, though for electrons only narrowly without the gaps of over 5 eV, but those between two metals on one substrate didn't: they were 0.44 eV off against 0.38, though 70% of those measured at 0.2 eV or more had the right sign. The works were compared with those of 62 pairs, mostly from liquid drops on ceramics or glass and then raised by 28% (the median by which the solid metals' calculated surface energies exceed their liquids' measured surface tensions), and were 0.76 J/m² too high on average, most of all on nitrides, SiC and diamond, and their differences were worse than predicting none (1.04 against 0.54 J/m²). The dipole is unchecked. Where two metals' barriers were calculated to differ by 0.65 eV or more, the measured difference was typically a third of that, so a ranking of metals is the calculation's, and may not hold in real contacts. The 25 electron barriers that were calculated at 0.6 eV or less, with 1.5 eV or more for holes, were 0.5 eV too low on average. About a fifth of the library was added after this comparison: most of its magnets, ordered alloys and semimetals, every crystal of over 24 atoms, and those with Pr, Nd or a noble gas. Eleven electron barriers with those metals, seven of them Cr's, were then 0.77 eV off, or 0.43 without Cr on BN, which was 2.2 eV too low. Three more were stopped unfinished.", "properties": {"electron barrier": {"bar": "missed, with an error in a change of substrate of 0.63 eV, against a bar of 0.40 and 1.31 for predicting no change", "least_change_taken_as_resolved": "0.65 eV"}, "hole barrier": {"bar": "missed, with an error in a change of substrate of 0.80 eV, against a bar of 0.40 and 1.71 for predicting no change", "least_change_taken_as_resolved": "0.8 eV"}}, "failed": {"a barrier's change between two metals on one substrate": "an error of 0.44 eV, against a bar of 0.40 and 0.38 for predicting no change", "work of separation": "an error in a change of 1.04 J/m², against a bar of 0.45 and 0.54 for predicting no change"}}, "known_limit": "Against measurements of liquid metals on crystals with a gap, this method's works of separation did worse than predicting no change. They are those of ideal, clean faces, and can be many times the measured ones, above all on diamond, SiC and nitrides. Our DFT code often warns that a k-mesh, which is shifted off Γ, lacks the crystal's symmetry. For 107 bulk crystals with that warning, the HSE06 gaps were within 0.1 eV of VASP's. Its effect on the slabs is untested.", "warnings": ["Spin–orbit coupling may close or invert As₂Te₃'s gap, which these edges don't allow for, so they may be out by a few tenths of an eV.", "Nothing tests how far the two crystals would react in time, or whether this interface could be grown. Other faces, endings or oxygen contents can give very different values."], "caution": "Some of these results are doubtful; see the notes after them.", "substrate": {"formula": "As2Te3", "space_group": "C2/m", "lattice_lengths_A": [14.653, 4.022, 10.022], "face": "(001)", "cells_in_the_ending": 1, "outer_planes_before_relaxing": "As, Te at 1.0 Å, Te at 1.5 Å, As at 3.0 Å", "on_the_relaxed_bare_face": "each element's outermost atom lies at a depth of 0.0 Å for As and 0.8 Å for Te", "hse06_gap_eV": 0.67, "r2scan_rvv10_gap_without_spin_orbit_coupling_eV": 0.57, "spin_orbit_coupling_included": true, "bare_ionisation_energy_eV": 4.89, "bare_electron_affinity_eV": 4.22}, "film": {"formula": "Nb5Te4", "space_group": "I4/m", "lattice_lengths_A": [10.336, 10.336, 3.685], "face": "(100)", "cells_in_the_ending": 1, "outer_planes_before_relaxing": "Te, Nb at 1.0 Å, Nb at 1.7 Å, Te at 2.3 Å", "on_the_relaxed_bare_face": "each element's outermost atom lies at a depth of 0.0 Å for Te and 1.7 Å for Nb", "note": "The lattice lengths are the unstrained crystal's, and the bare levels the strained film's.", "bare_work_function_eV": 4.06}, "fit": "4 cells of Nb₅Te₄(100) on 5 of As₂Te₃(001), with [012] along [1-50], in 147.3 Å² and 258 atoms; the film is strained by −0.6% and −2.7% in the plane and +2.3% along its normal", "values": {"electron_barrier_eV": 0.31, "hole_barrier_eV": 0.36, "work_of_separation_J_per_m2": 0.27, "shortest_distance_across_A": 2.66, "interface_dipole_eV": -0.47}, "standard_errors": {}, "definitions": {"electron_barrier_eV": "The substrate's conduction edge less the Fermi level.", "hole_barrier_eV": "The Fermi level less the substrate's valence edge.", "work_of_separation_J_per_m2": "The energy to part the interface into two relaxed slabs, with the film still strained.", "shortest_distance_across_A": "The shortest distance between an atom of the substrate and one of the film.", "interface_dipole_eV": "How far joining raises the film's levels against the substrate's, from where a common vacuum level puts them."}, "search": ["the learned potential PET-MAD, with D3's dispersion, relaxed 32 placings, and has a work of separation of 0.38 J/m² for this one", "As₂Te₃ ends, before relaxing and in one cell of its face, in As, Te at 1.0 Å, Te at 1.5 Å, As at 3.0 Å", "Nb₅Te₄ ends, before relaxing and in one cell of its face, in Te, Nb at 1.0 Å, Nb at 1.7 Å, Te at 2.3 Å"], "other_endings": [], "bonding": "shortest distance across 2.66 Å (Nb–As, the film's atom first); contacts within 1.17 times their covalent radii and 0.7 Å of both atoms' shortest: Nb–As 1.4 per nm² at 2.66–2.89 Å, Nb–Te 1.4 per nm² at 2.86–2.95 Å", "structure": {"cell_A": [[-10.054, -7.327, 0.0], [10.054, -7.327, 0.0], [0.0, 0.0, 60.48]], "symbols": "As Te Te As Te Te As Te Te As As Te Te As Te Te As Te Te As As Te Te As Te Te As Te Te As As Te Te As Te Te As Te Te As As Te Te As Te Te As Te Te As As Te Te As Te Te As Te Te As As Te Te As Te Te As Te Te As As Te Te As Te Te As Te Te As As Te Te As Te Te As Te Te As As Te Te As Te Te As Te Te As As Te Te As Te Te As Te Te As As Te Te As Te Te As Te Te As As Te Te As Te Te As Te Te As As Te Te As Te Te As Te Te As As Te Te As Te Te As Te Te As Te Nb Nb Te Nb Te Nb Nb Te Te Nb Nb Te Nb Te Nb Nb Te Te Nb Nb Te Nb Te Nb Nb Te Te Nb Nb Te Nb Te Nb Nb Te Te Nb Nb Te Nb Te Nb Nb Te Te Nb Nb Te Nb Te Nb Nb Te Te Nb Nb Te Nb Te Nb Nb Te Te Nb Nb Te Nb Te Nb Nb Te Te Nb Nb Te Nb Te Nb Nb Te Te Nb Nb Te Nb Te Nb Nb Te Te Nb Nb Te Nb Te Nb Nb Te Te Nb Nb Te Nb Te Nb Nb Te", "substrate_atoms": 150, "positions_from_the_learned_potential_A": [[6.05, -7.68, 6.57], [-6.03, -5.22, 7.42], [4.04, -8.75, 8.01], [-4.03, -6.03, 9.39], [-4.02, -3.52, 10.48], [-6.03, -7.03, 11.14], [-6.03, -4.5, 12.24], [4.02, -9.21, 13.7], [-4.02, -5.41, 14.17], [-4.02, -2.97, 15.19], [-6.03, -6.78, 16.45], [4.02, -11.68, 17.47], [4.02, -7.87, 17.95], [-4.02, -5.25, 19.41], [6.03, -10.05, 20.49], [-6.03, -6.23, 21.14], [4.02, -11.02, 22.23], [4.02, -8.4, 23.69], [-4.02, -4.6, 24.16], [6.03, -9.49, 25.18], [-6.03, -5.97, 26.44], [4.02, -10.87, 27.46], [-4.02, -7.06, 27.94], [-4.02, -4.44, 29.39], [5.8, -9.21, 30.46], [-6.01, -5.41, 31.14], [4.05, -10.17, 32.2], [3.98, -7.51, 33.78], [-3.8, -3.66, 34.07], [5.97, -8.59, 35.14], [0.01, -0.35, 6.57], [-2.01, -5.22, 7.42], [8.06, -8.75, 8.01], [-0.0, -6.03, 9.39], [0.0, -3.52, 10.48], [-2.01, -7.03, 11.14], [-2.01, -4.5, 12.24], [-2.01, -1.88, 13.7], [0.0, -5.41, 14.17], [0.0, -2.97, 15.19], [-2.01, -6.78, 16.45], [-2.01, -4.35, 17.47], [8.04, -7.87, 17.95], [0.0, -5.25, 19.41], [0.0, -2.72, 20.49], [-2.01, -6.23, 21.14], [-2.01, -3.69, 22.23], [8.04, -8.4, 23.69], [0.0, -4.6, 24.16], [0.0, -2.16, 25.18], [-2.01, -5.97, 26.44], [-2.01, -3.54, 27.46], [0.0, -7.06, 27.94], [0.0, -4.44, 29.39], [0.23, -1.89, 30.36], [-2.05, -5.39, 31.1], [-2.04, -2.79, 32.14], [8.09, -7.37, 33.14], [-0.04, -3.67, 33.83], [-0.11, -1.09, 34.59], [-6.02, -7.68, 6.57], [2.01, -5.22, 7.42], [-8.03, -8.75, 8.01], [4.02, -6.03, 9.39], [4.02, -3.52, 10.48], [2.01, -7.03, 11.14], [2.01, -4.5, 12.24], [2.01, -1.88, 13.7], [4.02, -5.41, 14.17], [4.02, -2.97, 15.19], [2.01, -6.78, 16.45], [2.01, -4.35, 17.47], [-8.04, -7.87, 17.95], [4.02, -5.25, 19.41], [-6.03, -10.05, 20.49], [2.01, -6.23, 21.14], [2.01, -3.69, 22.23], [-8.04, -8.4, 23.69], [4.02, -4.6, 24.16], [-6.03, -9.49, 25.18], [2.01, -5.97, 26.44], [2.01, -3.54, 27.46], [4.02, -7.06, 27.94], [4.02, -4.44, 29.39], [-5.85, -9.23, 30.42], [2.03, -5.44, 31.13], [2.02, -2.86, 32.09], [-7.92, -7.5, 33.55], [3.65, -3.93, 35.37], [-6.49, -8.68, 35.61], [2.03, -7.68, 6.57], [0.0, -12.55, 7.42], [0.01, -8.75, 8.01], [-8.05, -6.03, 9.39], [2.01, -10.85, 10.48], [-0.0, -14.36, 11.14], [-0.0, -11.83, 12.24], [-0.0, -9.21, 13.7], [2.01, -12.73, 14.17], [2.01, -10.3, 15.19], [-0.0, -14.11, 16.45], [0.0, -11.68, 17.47], [0.0, -7.87, 17.95], [2.01, -12.58, 19.41], [2.01, -10.05, 20.49], [0.0, -13.55, 21.14], [-0.0, -11.02, 22.23], [-0.0, -8.4, 23.69], [2.01, -11.92, 24.16], [2.01, -9.49, 25.18], [-0.0, -13.3, 26.44], [0.0, -10.87, 27.46], [-8.04, -7.06, 27.94], [2.01, -11.77, 29.39], [1.84, -9.27, 30.63], [0.07, -12.81, 31.08], [-0.15, -10.28, 32.52], [-0.55, -7.71, 33.88], [3.2, -11.57, 35.35], [3.63, -9.1, 35.93], [-2.0, -7.68, 6.57], [6.04, -5.22, 7.42], [-4.01, -8.75, 8.01], [8.04, -6.03, 9.39], [-2.01, -10.85, 10.48], [6.03, -7.03, 11.14], [6.03, -4.5, 12.24], [-4.02, -9.21, 13.7], [-2.01, -12.73, 14.17], [-2.01, -10.3, 15.19], [6.03, -6.78, 16.45], [-4.02, -11.68, 17.47], [-4.02, -7.87, 17.95], [-2.01, -12.58, 19.41], [-2.01, -10.05, 20.49], [6.03, -6.23, 21.14], [-4.02, -11.02, 22.23], [-4.02, -8.4, 23.69], [-2.01, -11.92, 24.16], [-2.01, -9.49, 25.18], [6.03, -5.97, 26.44], [-4.02, -10.87, 27.46], [8.04, -7.06, 27.94], [-2.01, -11.77, 29.39], [-2.06, -9.37, 30.9], [5.98, -5.45, 31.15], [-4.07, -10.37, 32.39], [-4.35, -7.67, 34.29], [-2.2, -11.32, 34.46], [-2.28, -8.83, 35.46], [-8.1, -6.33, 53.91], [0.29, -8.17, 52.36], [-7.29, -8.17, 51.79], [-1.68, -6.34, 51.28], [1.13, -6.33, 50.36], [-5.99, -6.34, 49.99], [-0.76, -8.17, 49.28], [-7.62, -8.16, 48.52], [-3.3, -8.2, 48.22], [0.52, -6.32, 47.53], [-5.15, -6.36, 47.22], [-2.04, -10.05, 46.45], [-6.83, -8.18, 45.85], [-3.9, -8.18, 45.22], [-0.97, -8.19, 44.6], [-5.77, -6.32, 44.0], [-2.65, -10.01, 43.23], [-8.22, -6.35, 42.76], [-4.52, -8.19, 42.26], [-0.19, -7.99, 41.8], [-6.98, -8.38, 40.99], [-2.18, -6.36, 40.48], [1.05, -10.02, 40.01], [-5.46, -9.99, 39.16], [-0.55, -7.94, 38.91], [-7.63, -8.46, 38.2], [0.27, -10.01, 37.13], [1.95, -10.0, 53.91], [0.29, -4.51, 52.36], [2.76, -11.83, 51.79], [-1.68, -2.67, 51.28], [1.13, -2.67, 50.36], [4.07, -10.0, 49.99], [-0.76, -4.5, 49.28], [2.44, -11.83, 48.52], [-3.3, -4.53, 48.22], [0.52, -2.66, 47.53], [4.9, -10.02, 47.22], [-2.04, -6.38, 46.45], [3.22, -11.85, 45.85], [-3.9, -4.52, 45.22], [-0.97, -4.53, 44.6], [4.29, -9.99, 44.0], [-2.65, -6.35, 43.23], [1.63, -10.0, 42.88], [-4.51, -4.49, 42.27], [-0.2, -4.7, 41.82], [3.07, -11.64, 41.05], [-1.88, -2.7, 40.47], [1.35, -6.31, 39.92], [-5.88, -6.33, 39.16], [-0.56, -4.78, 38.92], [2.42, -11.56, 38.12], [0.86, -6.34, 36.99], [1.95, -6.33, 53.91], [0.29, -0.84, 52.36], [2.76, -8.17, 51.79], [8.38, -6.34, 51.28], [1.13, -13.66, 50.36], [4.07, -6.34, 49.99], [-0.76, -0.84, 49.28], [2.44, -8.16, 48.52], [6.75, -8.2, 48.22], [0.52, -13.65, 47.53], [4.9, -6.36, 47.22], [-2.04, -2.72, 46.45], [3.22, -8.18, 45.85], [6.15, -8.18, 45.22], [-0.97, -0.87, 44.6], [4.29, -6.32, 44.0], [-2.65, -2.69, 43.23], [1.84, -6.34, 42.75], [5.54, -8.19, 42.26], [-0.21, -0.66, 41.81], [3.07, -8.37, 41.03], [7.87, -6.33, 40.49], [1.04, -2.72, 40.02], [4.55, -10.03, 39.22], [-0.56, -0.62, 38.98], [2.41, -8.46, 38.18], [0.23, -2.71, 37.22], [1.95, -2.67, 53.91], [0.29, -11.83, 52.36], [2.76, -4.5, 51.79], [-1.68, -10.0, 51.28], [1.13, -9.99, 50.36], [-5.99, -10.0, 49.99], [-0.76, -11.83, 49.28], [2.44, -4.5, 48.52], [-3.3, -11.86, 48.22], [0.52, -9.99, 47.53], [-5.15, -10.02, 47.22], [8.02, -6.38, 46.45], [3.22, -4.52, 45.85], [6.15, -4.52, 45.22], [-0.97, -11.86, 44.6], [-5.77, -9.99, 44.0], [7.41, -6.35, 43.23], [1.63, -2.68, 42.87], [5.54, -4.49, 42.26], [-0.19, -12.01, 41.82], [3.09, -4.29, 41.0], [-1.86, -10.0, 40.47], [1.34, -13.64, 39.93], [4.18, -6.34, 39.14], [-0.56, -12.07, 38.92], [2.48, -4.18, 38.08], [0.77, -13.7, 37.02]], "relaxed_positions_A": [[6.05, -7.68, 6.57], [-6.03, -5.22, 7.42], [4.04, -8.75, 8.01], [-4.03, -6.03, 9.39], [-4.02, -3.52, 10.48], [-6.03, -7.03, 11.14], [-6.03, -4.5, 12.24], [4.02, -9.21, 13.7], [-4.02, -5.41, 14.17], [-4.02, -2.97, 15.19], [-6.03, -6.78, 16.45], [4.02, -11.68, 17.47], [4.02, -7.87, 17.95], [-4.02, -5.25, 19.41], [6.03, -10.05, 20.49], [-6.03, -6.23, 21.14], [4.02, -11.02, 22.23], [4.02, -8.4, 23.69], [-4.02, -4.6, 24.16], [6.03, -9.49, 25.18], [-6.03, -5.97, 26.44], [4.02, -10.87, 27.46], [-4.02, -7.06, 27.94], [-4.02, -4.44, 29.39], [5.85, -9.22, 30.46], [-6.02, -5.39, 31.13], [4.04, -10.18, 32.17], [3.98, -7.54, 33.79], [-3.86, -3.7, 34.09], [5.93, -8.63, 35.16], [0.01, -0.35, 6.57], [-2.01, -5.22, 7.42], [8.06, -8.75, 8.01], [-0.0, -6.03, 9.39], [0.0, -3.52, 10.48], [-2.01, -7.03, 11.14], [-2.01, -4.5, 12.24], [-2.01, -1.88, 13.7], [0.0, -5.41, 14.17], [0.0, -2.97, 15.19], [-2.01, -6.78, 16.45], [-2.01, -4.35, 17.47], [8.04, -7.87, 17.95], [0.0, -5.25, 19.41], [0.0, -2.72, 20.49], [-2.01, -6.23, 21.14], [-2.01, -3.69, 22.23], [8.04, -8.4, 23.69], [0.0, -4.6, 24.16], [0.0, -2.16, 25.18], [-2.01, -5.97, 26.44], [-2.01, -3.54, 27.46], [0.0, -7.06, 27.94], [0.0, -4.44, 29.39], [0.19, -1.9, 30.39], [-2.05, -5.42, 31.1], [-2.05, -2.86, 32.2], [8.07, -7.45, 33.16], [-0.05, -3.72, 33.87], [-0.12, -1.13, 34.61], [-6.02, -7.68, 6.57], [2.01, -5.22, 7.42], [-8.03, -8.75, 8.01], [4.02, -6.03, 9.39], [4.02, -3.52, 10.48], [2.01, -7.03, 11.14], [2.01, -4.5, 12.24], [2.01, -1.88, 13.7], [4.02, -5.41, 14.17], [4.02, -2.97, 15.19], [2.01, -6.78, 16.45], [2.01, -4.35, 17.47], [-8.04, -7.87, 17.95], [4.02, -5.25, 19.41], [-6.03, -10.05, 20.49], [2.01, -6.23, 21.14], [2.01, -3.69, 22.23], [-8.04, -8.4, 23.69], [4.02, -4.6, 24.16], [-6.03, -9.49, 25.18], [2.01, -5.97, 26.44], [2.01, -3.54, 27.46], [4.02, -7.06, 27.94], [4.02, -4.44, 29.39], [-5.88, -9.25, 30.43], [2.01, -5.45, 31.1], [1.98, -2.92, 32.1], [-7.91, -7.58, 33.56], [3.66, -3.94, 35.37], [-6.49, -8.7, 35.6], [2.03, -7.68, 6.57], [0.0, -12.55, 7.42], [0.01, -8.75, 8.01], [-8.05, -6.03, 9.39], [2.01, -10.85, 10.48], [-0.0, -14.36, 11.14], [0.0, -11.83, 12.24], [0.0, -9.21, 13.7], [2.01, -12.73, 14.17], [2.01, -10.3, 15.19], [0.0, -14.11, 16.45], [0.0, -11.68, 17.47], [0.0, -7.87, 17.95], [2.01, -12.58, 19.41], [2.01, -10.05, 20.49], [0.0, -13.55, 21.14], [0.0, -11.02, 22.23], [0.0, -8.4, 23.69], [2.01, -11.92, 24.16], [2.01, -9.49, 25.18], [0.0, -13.3, 26.44], [0.0, -10.87, 27.46], [-8.04, -7.06, 27.94], [2.01, -11.77, 29.39], [1.87, -9.25, 30.6], [0.04, -12.8, 31.08], [-0.17, -10.26, 32.48], [-0.47, -7.71, 33.87], [3.04, -11.55, 35.3], [3.56, -9.1, 35.94], [-2.0, -7.68, 6.57], [6.04, -5.22, 7.42], [-4.01, -8.75, 8.01], [8.04, -6.03, 9.39], [-2.01, -10.85, 10.48], [6.03, -7.03, 11.14], [6.03, -4.5, 12.24], [-4.02, -9.21, 13.7], [-2.01, -12.73, 14.17], [-2.01, -10.3, 15.19], [6.03, -6.78, 16.45], [-4.02, -11.68, 17.47], [-4.02, -7.87, 17.95], [-2.01, -12.58, 19.41], [-2.01, -10.05, 20.49], [6.03, -6.23, 21.14], [-4.02, -11.02, 22.23], [-4.02, -8.4, 23.69], [-2.01, -11.92, 24.16], [-2.01, -9.49, 25.18], [6.03, -5.97, 26.44], [-4.02, -10.87, 27.46], [8.04, -7.06, 27.94], [-2.01, -11.77, 29.39], [-2.05, -9.34, 30.82], [5.99, -5.44, 31.14], [-4.06, -10.34, 32.33], [-4.38, -7.69, 34.2], [-2.15, -11.27, 34.37], [-2.29, -8.8, 35.39], [-8.05, -6.32, 53.9], [0.34, -8.16, 52.36], [-7.24, -8.15, 51.78], [-1.62, -6.33, 51.27], [1.18, -6.32, 50.35], [-5.93, -6.33, 49.98], [-0.71, -8.15, 49.28], [-7.56, -8.15, 48.51], [-3.25, -8.19, 48.22], [0.58, -6.31, 47.52], [-5.1, -6.35, 47.21], [-1.98, -10.04, 46.44], [-6.78, -8.17, 45.84], [-3.85, -8.17, 45.22], [-0.91, -8.18, 44.59], [-5.71, -6.31, 44.0], [-2.59, -10.0, 43.22], [-8.17, -6.33, 42.75], [-4.5, -8.18, 42.26], [-0.14, -7.96, 41.75], [-6.96, -8.39, 40.98], [-2.2, -6.34, 40.46], [1.05, -10.06, 40.02], [-5.47, -9.99, 39.12], [-0.53, -7.89, 38.93], [-7.67, -8.43, 38.23], [0.22, -10.0, 37.16], [2.01, -9.99, 53.9], [0.34, -4.5, 52.36], [2.82, -11.82, 51.78], [-1.62, -2.66, 51.27], [1.18, -2.66, 50.35], [4.12, -9.99, 49.98], [-0.71, -4.49, 49.28], [2.49, -11.82, 48.51], [-3.25, -4.52, 48.22], [0.58, -2.65, 47.52], [4.96, -10.01, 47.21], [-1.98, -6.37, 46.44], [3.28, -11.84, 45.84], [-3.85, -4.51, 45.22], [-0.91, -4.52, 44.59], [4.34, -9.98, 44.0], [-2.59, -6.34, 43.22], [1.67, -9.99, 42.89], [-4.47, -4.47, 42.27], [-0.16, -4.7, 41.79], [3.12, -11.6, 41.07], [-1.83, -2.68, 40.48], [1.4, -6.25, 39.89], [-5.86, -6.32, 39.11], [-0.58, -4.81, 38.9], [2.4, -11.54, 38.09], [0.83, -6.34, 36.97], [2.01, -6.32, 53.9], [0.34, -0.83, 52.36], [2.82, -8.15, 51.78], [8.43, -6.33, 51.27], [1.18, -13.65, 50.35], [4.12, -6.33, 49.98], [-0.71, -0.83, 49.28], [2.49, -8.15, 48.51], [6.81, -8.19, 48.22], [0.58, -13.64, 47.52], [4.96, -6.35, 47.21], [-1.98, -2.71, 46.44], [3.28, -8.17, 45.84], [6.21, -8.17, 45.22], [-0.91, -0.86, 44.59], [4.34, -6.31, 44.0], [-2.59, -2.68, 43.22], [1.9, -6.33, 42.73], [5.56, -8.18, 42.26], [-0.15, -0.64, 41.76], [3.1, -8.39, 41.01], [7.84, -6.32, 40.46], [1.07, -2.76, 40.02], [4.55, -10.03, 39.16], [-0.52, -0.58, 39.0], [2.35, -8.46, 38.23], [0.22, -2.68, 37.24], [2.01, -2.66, 53.9], [0.34, -11.82, 52.36], [2.82, -4.49, 51.78], [-1.62, -9.99, 51.27], [1.18, -9.98, 50.35], [-5.93, -9.99, 49.98], [-0.71, -11.82, 49.28], [2.49, -4.49, 48.51], [-3.25, -11.85, 48.22], [0.58, -9.98, 47.52], [-5.1, -10.01, 47.21], [8.07, -6.37, 46.44], [3.28, -4.51, 45.84], [6.21, -4.51, 45.22], [-0.91, -11.85, 44.59], [-5.71, -9.98, 44.0], [7.46, -6.34, 43.22], [1.68, -2.67, 42.88], [5.58, -4.47, 42.27], [-0.18, -12.01, 41.79], [3.15, -4.26, 41.02], [-1.84, -9.99, 40.47], [1.39, -13.57, 39.91], [4.2, -6.32, 39.07], [-0.58, -12.09, 38.91], [2.46, -4.17, 38.06], [0.76, -13.69, 37.01]], "largest_force_eV_per_A": 0.067}, "notes_on_the_results": {"warnings": ["The joined cell has rearranged, moving an atom of As in As₂Te₃ by 1.8 Å, and another search could end elsewhere.", "The crystals have begun to react or mix, and the values include that. These atoms have lost at least half of their shortest bonds to their own crystal, and are bonded to the other: 2 Te of As₂Te₃ (from As to Nb)."]}, "run_times": ["structure search with the learned potential PET-MAD and D3 (258 atoms): 442 s on 16 vCPUs (AMD EPYC).", "r²SCAN+rVV10 potentials and edges of a bulk crystal in our DFT code (10 atoms): 6 s on 16 vCPUs (AMD EPYC).", "HSE06 band edges of a bulk crystal in our DFT code (10 atoms): 19 s on 16 vCPUs (AMD EPYC).", "r²SCAN+rVV10 relaxation of a slab in our DFT code (258 atoms): 1,284 s on 60 vCPUs (Intel Xeon).", "r²SCAN+rVV10 single point of a slab in our DFT code (258 atoms): 313 s on 60 vCPUs (AMD EPYC).", "r²SCAN+rVV10 relaxation of a slab in our DFT code, 2 runs (108 to 150 atoms): 306 to 978 s each on 16 vCPUs (Intel Xeon).", "r²SCAN+rVV10 single point of a slab in our DFT code, 2 runs (108 to 150 atoms): 93 to 320 s each on 16 vCPUs (Intel Xeon).", "r²SCAN+rVV10 relaxation of a slab in our DFT code, with no result as it stopped with an error, 2 runs: 557 to 629 s each on 16 vCPUs (Intel Xeon).", "r²SCAN+rVV10 single point of a slab in our DFT code, with no result as it stopped with an error, 2 runs: 651 to 867 s each on 16 vCPUs (Intel Xeon)."]}